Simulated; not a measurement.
{"material": "amorphous Al₆₃Si₂₁Sc₁₆ oxide", "family": "silicate, aluminate and oxynitride glasses", "design": {"Al": 63, "Mg": 0, "Sr": 0, "La": 0, "Y": 0, "Sc": 16, "Ta": 0, "Ti": 0, "nitrogen": 0}, "nominal_atomic_percent": {"Al": 24.18, "Si": 8.06, "Sc": 6.14, "O": 61.61}, "method": "One small cell of this glass, which a learned potential quenched from the melt. r²SCAN in the DFT code relaxed the atoms without spin, in a cell whose volume the potential had set, and HSE06 was run on the result. A gap lies between a cell's highest filled and lowest empty levels at Γ, so tail and defect states count. The formation energy is from the elements' crystals and O₂ and N₂ molecules, with no correction. The quench is many orders of magnitude faster than any real melt's, and the glass has no hydrogen or pores, so a deposited film may be denser or lighter. This composition may crystallise or unmix when it is really melted.", "check_against_measurements": "None of these values has been checked against measurements.", "atoms_in_the_cell": {"Al": 19, "O": 48, "Sc": 5, "Si": 6}, "shows_crystalline_order": false, "formation_energy_ev_per_atom": -3.155, "r2scan_gap_ev": 3.698, "hse06_gap_ev": 4.924, "relaxation": {"converged": true, "steps": 5, "energy_change_ev": -0.075, "largest_force_left_ev_per_angstrom": 0.073}, "structure_from_the_learned_potential": {"cubic_cell_side_angstrom": 9.834, "positions_angstrom": {"Al": [[0.203, 7.751, 5.116], [0.528, 7.201, 2.226], [7.324, 5.64, 3.052], [7.966, 6.822, 0.198], [1.4, 0.769, 8.145], [9.194, 2.715, 6.53], [2.743, 9.343, 5.518], [5.812, 7.689, 5.334], [2.392, 9.541, 0.684], [7.995, 3.969, 9.162], [0.536, 3.586, 1.757], [0.74, 4.902, 4.733], [3.253, 2.385, 0.584], [0.216, 0.221, 2.93], [0.64, 7.834, 7.833], [1.476, 2.132, 4.253], [7.45, 9.174, 3.432], [3.037, 6.544, 4.298], [4.155, 1.545, 3.387]], "O": [[4.039, 8.662, 0.463], [6.055, 8.689, 2.486], [0.596, 4.749, 3.03], [6.774, 9.202, 5.057], [4.083, 0.5, 4.828], [9.026, 8.272, 6.629], [9.172, 6.948, 8.727], [1.032, 8.965, 1.772], [0.707, 2.035, 2.636], [6.87, 2.701, 9.545], [8.29, 0.698, 2.564], [7.112, 5.52, 9.07], [3.899, 5.602, 0.333], [9.138, 8.547, 3.752], [3.099, 2.706, 4.281], [1.419, 7.133, 3.803], [6.313, 0.748, 7.769], [8.642, 4.042, 7.53], [1.924, 5.724, 8.296], [6.062, 0.633, 0.63], [1.304, 0.354, 4.456], [9.641, 1.27, 7.442], [1.956, 1.335, 9.717], [9.476, 6.034, 5.493], [1.413, 8.957, 8.892], [1.934, 3.88, 0.584], [5.976, 1.885, 3.416], [4.291, 5.644, 7.299], [1.399, 6.471, 0.906], [2.733, 3.442, 7.188], [7.904, 1.986, 5.485], [4.017, 7.775, 5.086], [6.342, 7.316, 7.021], [6.532, 7.906, 0.058], [0.532, 3.216, 5.319], [7.484, 3.86, 3.588], [2.321, 5.401, 5.52], [8.852, 3.595, 0.855], [4.357, 2.121, 8.986], [3.384, 1.015, 1.861], [6.116, 5.386, 1.792], [2.63, 0.657, 6.904], [6.804, 6.544, 4.435], [3.768, 5.682, 3.005], [4.38, 3.385, 1.634], [8.569, 6.602, 1.88], [5.605, 3.195, 5.69], [1.597, 8.064, 6.262]], "Sc": [[7.796, 0.099, 6.624], [8.102, 6.256, 6.992], [7.324, 2.299, 1.813], [5.33, 6.568, 8.641], [3.944, 2.153, 6.285]], "Si": [[2.85, 5.017, 7.058], [5.572, 8.911, 0.974], [2.247, 5.441, 0.078], [4.552, 4.986, 1.803], [6.716, 2.79, 4.625], [5.834, 1.528, 9.078]]}}, "structure_relaxed_by_dft": {"cubic_cell_side_angstrom": 9.834, "positions_angstrom": {"Al": [[0.205, 7.761, 5.119], [0.532, 7.227, 2.231], [7.314, 5.636, 3.04], [7.944, 6.817, 0.206], [1.424, 0.792, 8.143], [9.214, 2.708, 6.524], [2.751, 9.348, 5.523], [5.806, 7.672, 5.315], [2.39, 9.565, 0.693], [8.007, 3.944, 9.152], [0.533, 3.599, 1.772], [0.725, 4.91, 4.739], [3.28, 2.375, 0.595], [0.218, 0.24, 2.933], [0.618, 7.882, 7.834], [1.484, 2.136, 4.252], [7.444, 9.171, 3.426], [3.041, 6.535, 4.298], [4.162, 1.519, 3.398]], "O": [[4.024, 8.667, 0.482], [6.045, 8.687, 2.49], [0.57, 4.776, 3.035], [6.774, 9.191, 5.06], [4.095, 0.501, 4.849], [9.014, 8.283, 6.633], [9.163, 6.983, 8.742], [1.035, 8.983, 1.779], [0.708, 2.049, 2.641], [6.88, 2.681, 9.543], [8.28, 0.694, 2.541], [7.138, 5.511, 9.042], [3.897, 5.613, 0.321], [9.138, 8.551, 3.74], [3.114, 2.693, 4.29], [1.428, 7.152, 3.806], [6.335, 0.725, 7.773], [8.65, 4.035, 7.522], [1.915, 5.701, 8.306], [6.06, 0.614, 0.625], [1.308, 0.365, 4.449], [9.654, 1.26, 7.426], [1.97, 1.35, 9.722], [9.471, 6.048, 5.505], [1.414, 8.982, 8.89], [1.94, 3.895, 0.613], [5.982, 1.877, 3.417], [4.282, 5.619, 7.302], [1.395, 6.475, 0.913], [2.706, 3.422, 7.188], [7.913, 1.979, 5.477], [4.016, 7.76, 5.094], [6.339, 7.282, 7.012], [6.496, 7.875, 0.064], [0.53, 3.223, 5.307], [7.476, 3.854, 3.58], [2.312, 5.4, 5.532], [8.847, 3.603, 0.862], [4.372, 2.094, 8.984], [3.394, 1.014, 1.872], [6.12, 5.394, 1.774], [2.644, 0.674, 6.897], [6.788, 6.537, 4.411], [3.777, 5.678, 3.002], [4.399, 3.391, 1.628], [8.559, 6.619, 1.879], [5.619, 3.196, 5.692], [1.58, 8.089, 6.272]], "Sc": [[7.794, 0.118, 6.603], [8.113, 6.278, 7.025], [7.287, 2.283, 1.803], [5.341, 6.528, 8.616], [3.956, 2.149, 6.273]], "Si": [[2.835, 4.993, 7.067], [5.556, 8.897, 0.979], [2.242, 5.445, 0.085], [4.558, 4.993, 1.79], [6.712, 2.79, 4.622], [5.847, 1.509, 9.076]]}}, "run_times": ["a learned potential's quench at 7 K/ps in LAMMPS, 4 melts to a run, 4 runs (399 to 401 atoms): 3,397 to 5,427 s each on 4 vCPUs (AMD EPYC, Intel Xeon).", "a learned potential's quench of 6 small cells in LAMMPS (78 atoms): 309 s on 4 vCPUs (AMD EPYC).", "r²SCAN relaxation, 6 runs (78 to 81 atoms): 14 to 43 s each on 16 vCPUs (AMD EPYC).", "r²SCAN single point, 6 runs (78 to 81 atoms): 5 to 9 s each on 16 vCPUs (AMD EPYC, Intel Xeon).", "HSE06 single point, 6 runs (78 to 81 atoms): 15 to 28 s each on 16 vCPUs (AMD EPYC, Intel Xeon)."]}